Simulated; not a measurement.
{"series": "added HX (1.6 per nm², or 2/5 for each (1×1) cell of the unreconstructed face), on bare α-Al₂O₃(1-102)", "what_changes": "the halogen X", "about": "These values are gathered from the members' own records, and the series may have further members that aren't given here. A pair of members is compared in the methods that have both. The methods disagree on it if two put it in opposite orders, each by more than any stated margin, and it's otherwise too close to tell if one is within that margin. Signs are counted likewise. A percentage is null where the mean size is within the margin. Agreement between methods doesn't show that they're right.", "quantities": [{"quantity": "the mean energy of HX(g) → HX(surface, split or whole), in eV", "methods_and_checks": ["r²SCAN+rVV10, on the lowest structures that a search on learned potentials and DFT's relaxations found. A mean or a change counts from the starting surface. RPBE, rev-vdW-DF2 and HSE06 are single points on the r²SCAN+rVV10 structures and lattice, and of those only rev-vdW-DF2 has dispersion. The cell keeps the untreated lattice, so a modified layer can be strained. Energies have no zero-point, thermal or spin–orbit terms, and none is a barrier. These values haven't been checked against measurements."], "members": [{"member": "F", "note": "The added atoms lie on the surface, and break none of its back bonds. Still whole: 0 of the 2 HF.", "r²SCAN+rVV10": -2.3, "RPBE": -1.76, "rev-vdW-DF2": -2.12, "HSE06": -2.03}, {"member": "Cl", "note": "The added atoms lie on the surface, and break none of its back bonds. Still whole: 0 of the 2 HCl.", "r²SCAN+rVV10": -2.06, "RPBE": -1.44, "rev-vdW-DF2": -1.88, "HSE06": -1.78}, {"member": "Br", "note": "The added atoms lie on the surface, and break none of its back bonds. Still whole: 0 of the 2 HBr.", "r²SCAN+rVV10": -2.07, "RPBE": -1.41, "rev-vdW-DF2": -1.87, "HSE06": -1.77}], "agreement": {"margin": 0.03, "all methods": {"on_each_member's_sign": {"agree": 3, "disagree": 0}, "on_each_pair's_order": {"agree": 2, "disagree": 0, "too_close_to_tell": 1}}, "RPBE against r²SCAN+rVV10": {"on_each_member's_sign": {"agree": 3, "disagree": 0}, "on_each_pair's_order": {"agree": 2, "disagree": 0, "too_close_to_tell": 1}, "mean_difference": 0.607, "mean_absolute_difference_as_percent_of_the_mean_size": 28.3, "mean_absolute_difference_in_changes_between_members_as_percent_of_their_mean_size": 50.0}, "rev-vdW-DF2 against r²SCAN+rVV10": {"on_each_member's_sign": {"agree": 3, "disagree": 0}, "on_each_pair's_order": {"agree": 2, "disagree": 0, "too_close_to_tell": 1}, "mean_difference": 0.187, "mean_absolute_difference_as_percent_of_the_mean_size": 8.7, "mean_absolute_difference_in_changes_between_members_as_percent_of_their_mean_size": 8.3}, "HSE06 against r²SCAN+rVV10": {"on_each_member's_sign": {"agree": 3, "disagree": 0}, "on_each_pair's_order": {"agree": 2, "disagree": 0, "too_close_to_tell": 1}, "mean_difference": 0.283, "mean_absolute_difference_as_percent_of_the_mean_size": 13.2, "mean_absolute_difference_in_changes_between_members_as_percent_of_their_mean_size": 12.5}}}, {"quantity": "the rise of the vacuum level over the slab's inside, in eV", "methods_and_checks": ["r²SCAN+rVV10, on the lowest structures that a search on learned potentials and DFT's relaxations found. A mean or a change counts from the starting surface. RPBE, rev-vdW-DF2 and HSE06 are single points on the r²SCAN+rVV10 structures and lattice, and of those only rev-vdW-DF2 has dispersion. The cell keeps the untreated lattice, so a modified layer can be strained. Energies have no zero-point, thermal or spin–orbit terms, and none is a barrier. These values haven't been checked against measurements."], "members": [{"member": "F", "r²SCAN+rVV10": 0.58, "RPBE": 0.57, "rev-vdW-DF2": 0.55, "HSE06": 0.61}, {"member": "Cl", "r²SCAN+rVV10": 0.9, "RPBE": 0.89, "rev-vdW-DF2": 0.84, "HSE06": 0.93}, {"member": "Br", "r²SCAN+rVV10": 0.99, "RPBE": 0.98, "rev-vdW-DF2": 0.92, "HSE06": 1.03}], "agreement": {"margin": 0.03, "all methods": {"on_each_member's_sign": {"agree": 3, "disagree": 0}, "on_each_pair's_order": {"agree": 3, "disagree": 0}}, "RPBE against r²SCAN+rVV10": {"on_each_member's_sign": {"agree": 3, "disagree": 0}, "on_each_pair's_order": {"agree": 3, "disagree": 0}, "mean_difference": -0.01, "mean_absolute_difference_as_percent_of_the_mean_size": 1.2, "mean_absolute_difference_in_changes_between_members_as_percent_of_their_mean_size": 0.0}, "rev-vdW-DF2 against r²SCAN+rVV10": {"on_each_member's_sign": {"agree": 3, "disagree": 0}, "on_each_pair's_order": {"agree": 3, "disagree": 0}, "mean_difference": -0.0533, "mean_absolute_difference_as_percent_of_the_mean_size": 6.5, "mean_absolute_difference_in_changes_between_members_as_percent_of_their_mean_size": 9.8}, "HSE06 against r²SCAN+rVV10": {"on_each_member's_sign": {"agree": 3, "disagree": 0}, "on_each_pair's_order": {"agree": 3, "disagree": 0}, "mean_difference": 0.0333, "mean_absolute_difference_as_percent_of_the_mean_size": 4.0, "mean_absolute_difference_in_changes_between_members_as_percent_of_their_mean_size": 2.4}}}, {"quantity": "the energy to take off H₂O(g), in eV", "methods_and_checks": ["r²SCAN+rVV10. Each value is one local removal from the lowest structure that a search found, with ligands from within 5 Å. What stays behind was only relaxed, so a value is an upper bound, and can jump by several eV between members with the atom that was within reach and how well its hole heals. All the methods share those structures, so their agreement doesn't make such a jump a trend in etching. None has been checked against a measurement. RPBE, rev-vdW-DF2 and HSE06 are single points on the r²SCAN+rVV10 structures and lattice, and of those only rev-vdW-DF2 has dispersion. The cell keeps the untreated lattice, so a modified layer can be strained. Energies have no zero-point, thermal or spin–orbit terms, and none is a barrier."], "members": [{"member": "F", "note": "Bonds cut: 3 Al–O and 1 O–H. It had 1 of its 2 ligands, and took 1 from other atoms. With the rest in its lowest known form it would be 2.41 eV in r²SCAN+rVV10.", "r²SCAN+rVV10": 2.55, "RPBE": 1.78, "rev-vdW-DF2": 2.36, "HSE06": 2.24}, {"member": "Cl", "note": "Bonds cut: 3 Al–O and 2 O–H. It had none of its 2 ligands, and took 2 from other atoms.", "r²SCAN+rVV10": 2.99, "RPBE": 2.16, "rev-vdW-DF2": 2.75, "HSE06": 2.65}, {"member": "Br", "note": "Bonds cut: 3 Al–O and 2 O–H. It had none of its 2 ligands, and took 2 from other atoms.", "r²SCAN+rVV10": 3.0, "RPBE": 2.16, "rev-vdW-DF2": 2.75, "HSE06": 2.66}], "agreement": {"margin": 0.03, "all methods": {"on_each_member's_sign": {"agree": 3, "disagree": 0}, "on_each_pair's_order": {"agree": 2, "disagree": 0, "too_close_to_tell": 1}}, "RPBE against r²SCAN+rVV10": {"on_each_member's_sign": {"agree": 3, "disagree": 0}, "on_each_pair's_order": {"agree": 2, "disagree": 0, "too_close_to_tell": 1}, "mean_difference": -0.813, "mean_absolute_difference_as_percent_of_the_mean_size": 28.6, "mean_absolute_difference_in_changes_between_members_as_percent_of_their_mean_size": 15.6}, "rev-vdW-DF2 against r²SCAN+rVV10": {"on_each_member's_sign": {"agree": 3, "disagree": 0}, "on_each_pair's_order": {"agree": 2, "disagree": 0, "too_close_to_tell": 1}, "mean_difference": -0.227, "mean_absolute_difference_as_percent_of_the_mean_size": 8.0, "mean_absolute_difference_in_changes_between_members_as_percent_of_their_mean_size": 13.3}, "HSE06 against r²SCAN+rVV10": {"on_each_member's_sign": {"agree": 3, "disagree": 0}, "on_each_pair's_order": {"agree": 2, "disagree": 0, "too_close_to_tell": 1}, "mean_difference": -0.33, "mean_absolute_difference_as_percent_of_the_mean_size": 11.6, "mean_absolute_difference_in_changes_between_members_as_percent_of_their_mean_size": 6.7}}}]}